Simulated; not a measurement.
{"series": "Thermal ALD on PtSi(011) with SiH3CH3", "what_changes": "the metal's precursor", "about": "These values are gathered from the members' own records, and the series may have further members that aren't given here. A pair of members is compared in the methods that have both. The methods disagree on it if two put it in opposite orders, each by more than any stated margin, and it's otherwise too close to tell if one is within that margin. Signs are counted likewise. A percentage is null where the mean size is within the margin. Agreement between methods doesn't show that they're right.", "quantities": [{"quantity": "the lowest temperature at which the film grows, limited or not, in K", "methods_and_checks": ["Our own mean-field simulations of thermal ALD on one face of the film, every 25 °C from 50 to 650 °C, with rate constants from plane-wave DFT: rev-vdW-DF2's structures and vibrations, and each functional's single points. Doses are 10 Pa of the precursor for 2 s and 100 Pa of each co-reactant for 10 s. optB88-vdW is close kin to rev-vdW-DF2, and RPBE has no dispersion, which can give a molecule a false barrier to landing. The model has only the film's own surface and buries free carbon only where a quantity says so, so it can miss the decomposition that ends a real window. It assumes that by-products never return, so that an uphill cycle can run, that a dose of Si or B limits itself, and that just one layer of a compound film can react in a cycle, and mixes freely. It also assumes that H and a co-reactant's own species don't crowd the precursor's, though in DFT's layers they do. Many windows rest on that, so a note gives rev-vdW-DF2's value with shared crowding where it differs. Each cycle has its own list of steps, whose choice can change a carbon-bearing precursor's growth hundreds of times, and decide whether there is any. A full layer can jam, since a step's products need their whole size in it, which can give a false lack of growth. Growth can be very sensitive to those sizes: making one residue 7% smaller cut one cycle's a hundredfold, and giving fragments that differ only in H their own sizes, in place of one, moved some onsets by over 200 K, in several functionals alike. Growth counts as the film's where it's near its composition, the precursor doesn't go on depositing with its residues, and no one foreign solid stays favoured, with over one atom a nm² of its foreign elements on the face, through all the doses (in unlimited growth, the precursor's) of the last cycle, or of most of the last ones where they swing. One usually is after some dose, so a real film may be impure. Growth doesn't count as self-limited where a longer dose of the precursor, or of a co-reactant with Al or Zn, was found to raise the deposit steeply, to several layers. All four functionals put every checked deposition from a halide, a carbonyl or RuO4 too far uphill, by about half of its enthalpy's mean size, so a lack of growth, or etching, may be false even where they agree. This model missed our pass mark against published processes (70% of each outcome right, and temperatures within 50 K, better than guessing their median and 75% in order). So did an earlier version, whose cases guided its changes. It ran at its own doses, on flat faces, and is fitted to no case, but wasn't built blind to any. Growth counted, self-limited or not, at any temperature that the paper tried, unless one foreign solid stayed favoured. The figures are rev-vdW-DF2's. Its new cases are too few for a pass. Of 6 processes that grew the metal, it grew it in 3, but all of those are just old cases with one more dose. In 6 that grew an oxide or a nitride, it grew no metal, but nothing else either. For 7 precursors, its temperatures of decomposition were a mean 219 K from the published ones (42% of the absolute temperature; +162 K with its sign), or 120 K (23%; +40 K) if their carbon can become graphite, against 85 K for guessing their median. Many of the published ones are only upper bounds, and one is disputed. On the old cases, which are no test of the changes, it grew the metal in 19 of the 24 that did (RPBE in 4, and rev-vdW-DF2 in 2 if every adsorbate crowds every other), and wrongly in 3 of the 11 that didn't. It was off by 78 K (16%; +58 K) in 18 lowest reported temperatures of growth, against 47 K for guessing, and by 267 K (50%; +255 K) in 8 of decomposition, or 126 K (24%; +37 K) with graphite, against 86 K. Temperatures outside 50 to 650 °C count as those ends, and without graphite 9 of the 15 precursors didn't decompose below 650 °C. Most of the processes that grew the metal burn the ligands of Ru, Rh or Ir, and none confirms the model's growth from a chloride, or of a silicide or an aluminide. The model also missed our pass mark on published processes for Co, Cu, Ni, Pt, W and four nitrides, with no silicide or aluminide among them. They were listed beforehand, but the model was then changed after runs on closely related cycles, and a few weren't calculated. In rev-vdW-DF2 it grew the metal in 13 of 15 that did (7 if every adsorbate crowds every other, and 4 in RPBE), though two of those were only a Cu precursor's own decomposition. The count stayed at 13 until more of nitrogen's steps were added, which made it 14, but that came after these results had been seen, so the gain is no test. It grew the metal in just 2 of 12 more that had been set aside as poorer tests. It grew a conducting nitride in 2 of 10 that did, and only from 450 °C. Of 28 that gave an oxide, another nitride or nothing, it wrongly grew the conductor in 11 (4 with that crowding), and nothing in 14. With O₂ or O₃ as the only co-reactant, all 12 processes of Co, Cu, Ni and W really gave oxides, but it gave the metal in 7. It was off by a mean 122 K (23% of the absolute temperature; +89 K with its sign) in 11 lowest reported temperatures of growth, most of all on the nitrides, against 79 K for guessing their median. In 11 temperatures of decomposition, many only bounds and none on Cu or Ni, it was off by 264 K (51%; +264 K), or 135 K (26%; +84 K) with graphite, against 66 K. Those figures count as 650 °C the 2 that didn't grow below that, and the 7 that didn't decompose (1 with graphite)."], "members": [{"member": "Pt(CH2CHCH2)2", "note": "With shared crowding, 823 K. How much of it would form wasn't calculated. Any metal from the precursor by itself grows at this compound face's rates, though it would soon cover the face, so such growth may be false. The precursor's carbon has no sink in the model's main runs, so any that stays shuts the face, and limits the growth by assumption. A lack of deposition by the precursor alone, or a window's upper end, is therefore no sign that it's stable. In the other limit, if its carbon can also become graphite with no barrier, which may be too easy, the precursor alone first goes on depositing at 450 °C in rev-vdW-DF2. Only bare C atoms and chains become graphite, so any other fragments can jam the face, and delay that by over 100 K. Near or below the simulated amounts of Si*, DFT's layers rebuild the face or react, so their saturation is unsure, and a real face may go on reacting."}, {"member": "Pt(CH3)2(CO)2", "note": "The cycles already deposit from 548 K in rev-vdW-DF2 (solid C), 548 K in r²SCAN+rVV10 (solid C), 548 K in optB88-vdW (solid C) and 598 K in RPBE (solid C), and only the favouring of that solid keeps this from counting. How much of it would form wasn't calculated. Any metal from the precursor by itself grows at this compound face's rates, though it would soon cover the face, so such growth may be false. The precursor's carbon has no sink in the model's main runs, so any that stays shuts the face, and limits the growth by assumption. A lack of deposition by the precursor alone, or a window's upper end, is therefore no sign that it's stable. In the other limit, if its carbon can also become graphite with no barrier, which may be too easy, the precursor alone first goes on depositing at 275 °C in rev-vdW-DF2. Only bare C atoms and chains become graphite, so any other fragments can jam the face, and delay that by over 100 K. Near or below the simulated amounts of Si*, DFT's layers rebuild the face or react, so their saturation is unsure, and a real face may go on reacting.", "RPBE": 823.0}, {"member": "Pt(CH3)2(cod)", "note": "The cycles already deposit from 898 K in rev-vdW-DF2 (solid C), 873 K in optB88-vdW (solid SiC) and 848 K in RPBE (solid C), and only the favouring of that solid keeps this from counting. How much of it would form wasn't calculated. Any metal from the precursor by itself grows at this compound face's rates, though it would soon cover the face, so such growth may be false. The precursor's carbon has no sink in the model's main runs, so any that stays shuts the face, and limits the growth by assumption. A lack of deposition by the precursor alone, or a window's upper end, is therefore no sign that it's stable. In the other limit, if its carbon can also become graphite with no barrier, which may be too easy, the precursor alone first goes on depositing at 550 °C in rev-vdW-DF2. Only bare C atoms and chains become graphite, so any other fragments can jam the face, and delay that by over 100 K. Near or below the simulated amounts of Si*, DFT's layers rebuild the face or react, so their saturation is unsure, and a real face may go on reacting."}, {"member": "Pt(CH3)3Cp", "note": "The precursor's carbon has no sink in the model's main runs, so any that stays shuts the face, and limits the growth by assumption. A lack of deposition by the precursor alone, or a window's upper end, is therefore no sign that it's stable. In the other limit, if its carbon can also become graphite with no barrier, which may be too easy, the precursor alone first goes on depositing at 650 °C in rev-vdW-DF2. Only bare C atoms and chains become graphite, so any other fragments can jam the face, and delay that by over 100 K. Near or below the simulated amounts of Si*, DFT's layers rebuild the face or react, so their saturation is unsure, and a real face may go on reacting."}, {"member": "Pt(MeCp)(CH3)3", "note": "How much of it would form wasn't calculated. Any metal from the precursor by itself grows at this compound face's rates, though it would soon cover the face, so such growth may be false. The precursor's carbon has no sink in the model's main runs, so any that stays shuts the face, and limits the growth by assumption. A lack of deposition by the precursor alone, or a window's upper end, is therefore no sign that it's stable. In the other limit, if its carbon can also become graphite with no barrier, which may be too easy, the precursor alone still stops up to 650 °C in rev-vdW-DF2. Other residues, or fragments that don't reach bare C, can still shut the face, so that is no sign of stability either. Near or below the simulated amounts of Si*, DFT's layers rebuild the face or react, so their saturation is unsure, and a real face may go on reacting."}, {"member": "Pt(PF3)4", "note": "With shared crowding, none. The cycles already deposit from 673 K in rev-vdW-DF2 (solid C), 673 K in r²SCAN+rVV10 (solid C) and 673 K in optB88-vdW (solid C), and only the favouring of that solid keeps this from counting. How much of it would form wasn't calculated. Any metal from the precursor by itself grows at this compound face's rates, though it would soon cover the face, so such growth may be false. At 400 °C in optB88-vdW the deposit rises in step with the precursor's dose, though the precursor alone deposits almost nothing. That run has only the shared steps, and may crowd the precursor's own O, N or Si differently, so either result may be false. Growth counts as self-limited at 525 to 650 °C in rev-vdW-DF2; 475 to 650 °C in optB88-vdW, though it's unlimited at a lower temperature. Only thresholds tell the two apart, so it may still rise in step with the dose. At 400 °C in optB88-vdW the cycles don't settle, but swing, and their mean is given. Such swings need the model's uniform layer, and may not be real. Near or below the simulated amounts of Si*, DFT's layers rebuild the face or react, so their saturation is unsure, and a real face may go on reacting.", "rev-vdW-DF2": 698.0, "r²SCAN+rVV10": 773.0}, {"member": "Pt(acac)2", "note": "The precursor's carbon has no sink in the model's main runs, so any that stays shuts the face, and limits the growth by assumption. A lack of deposition by the precursor alone, or a window's upper end, is therefore no sign that it's stable. In the other limit, if its carbon can also become graphite with no barrier, which may be too easy, the precursor alone still stops up to 650 °C in rev-vdW-DF2. Other residues, or fragments that don't reach bare C, can still shut the face, so that is no sign of stability either. Near or below the simulated amounts of O* and Si*, DFT's layers rebuild the face or react, so their saturation is unsure, and a real face may go on reacting."}, {"member": "PtCl2(CO)2", "note": "The cycles already deposit from 573 K in rev-vdW-DF2 (solid C), 623 K in r²SCAN+rVV10 (solid C) and 598 K in optB88-vdW (solid C), and only the favouring of that solid keeps this from counting. How much of it would form wasn't calculated. At 375 °C rev-vdW-DF2 favours solid C after SiH3CH3, by 1.10 eV an atom. The model keeps such atoms on top, for another dose to remove, so a real film may be less pure, or that solid. At 500 to 550 °C in RPBE the deposit's ratio of Si to Pt is over an eighth off 1, so some or all of it is another silicide or the metal, though it counts as PtSi. Any metal from the precursor by itself grows at this compound face's rates, though it would soon cover the face, so such growth may be false. The precursor's carbon has no sink in the model's main runs, so any that stays shuts the face, and limits the growth by assumption. A lack of deposition by the precursor alone, or a window's upper end, is therefore no sign that it's stable. In the other limit, if its carbon can also become graphite with no barrier, which may be too easy, the precursor alone first goes on depositing at 450 °C in rev-vdW-DF2. Only bare C atoms and chains become graphite, so any other fragments can jam the face, and delay that by over 100 K. In rev-vdW-DF2 at 300 to 400 °C a dose converts or removes nearly all of the main solid in the one layer within reach, so with a deeper reach it might go on. Near or below the simulated amounts of Pt* and Si*, DFT's layers rebuild the face or react, so their saturation is unsure, and a real face may go on reacting.", "rev-vdW-DF2": 623.0, "r²SCAN+rVV10": 673.0, "optB88-vdW": 623.0, "RPBE": 773.0}, {"member": "PtF6", "note": "With shared crowding, none. At 325 °C rev-vdW-DF2 favours solid C after SiH3CH3, by 1.14 eV an atom. The model keeps such atoms on top, for another dose to remove, so a real film may be less pure, or that solid. At 250 °C in rev-vdW-DF2; 250 °C in r²SCAN+rVV10; 275 to 300 °C in optB88-vdW; 575 °C in RPBE the deposit's ratio of Si to Pt is over an eighth off 1, so some or all of it is another silicide or the metal, though it counts as PtSi. PtF4 or PtF5 leaves as fast as its vapour pressure in the model allows at 50 to 75 °C in rev-vdW-DF2; 175 to 225 °C in r²SCAN+rVV10; 100 to 150 °C in optB88-vdW. That rate is an upper bound, and the pressure can be several powers of ten off, so any etching, onset or end of growth there is unsure. In rev-vdW-DF2 at 225 to 400 °C a dose converts or removes nearly all of the main solid in the one layer within reach, so with a deeper reach it might go on. Near or below the simulated amounts of Pt*, F* and Si*, DFT's layers rebuild the face or react, so their saturation is unsure, and a real face may go on reacting.", "rev-vdW-DF2": 523.0, "r²SCAN+rVV10": 523.0, "optB88-vdW": 548.0, "RPBE": 848.0}]}, {"quantity": "the lowest temperature at which the precursor by itself goes on depositing its metal, or a carbide, nitride, oxide or phosphide of it, in K", "methods_and_checks": ["Our own mean-field simulations of thermal ALD on one face of the film, every 25 °C from 50 to 650 °C, with rate constants from plane-wave DFT: rev-vdW-DF2's structures and vibrations, and each functional's single points. Doses are 10 Pa of the precursor for 2 s and 100 Pa of each co-reactant for 10 s. optB88-vdW is close kin to rev-vdW-DF2, and RPBE has no dispersion, which can give a molecule a false barrier to landing. The model has only the film's own surface and buries free carbon only where a quantity says so, so it can miss the decomposition that ends a real window. It assumes that by-products never return, so that an uphill cycle can run, that a dose of Si or B limits itself, and that just one layer of a compound film can react in a cycle, and mixes freely. It also assumes that H and a co-reactant's own species don't crowd the precursor's, though in DFT's layers they do. Many windows rest on that, so a note gives rev-vdW-DF2's value with shared crowding where it differs. Each cycle has its own list of steps, whose choice can change a carbon-bearing precursor's growth hundreds of times, and decide whether there is any. A full layer can jam, since a step's products need their whole size in it, which can give a false lack of growth. Growth can be very sensitive to those sizes: making one residue 7% smaller cut one cycle's a hundredfold, and giving fragments that differ only in H their own sizes, in place of one, moved some onsets by over 200 K, in several functionals alike. Growth counts as the film's where it's near its composition, the precursor doesn't go on depositing with its residues, and no one foreign solid stays favoured, with over one atom a nm² of its foreign elements on the face, through all the doses (in unlimited growth, the precursor's) of the last cycle, or of most of the last ones where they swing. One usually is after some dose, so a real film may be impure. Growth doesn't count as self-limited where a longer dose of the precursor, or of a co-reactant with Al or Zn, was found to raise the deposit steeply, to several layers. All four functionals put every checked deposition from a halide, a carbonyl or RuO4 too far uphill, by about half of its enthalpy's mean size, so a lack of growth, or etching, may be false even where they agree. This model missed our pass mark against published processes (70% of each outcome right, and temperatures within 50 K, better than guessing their median and 75% in order). So did an earlier version, whose cases guided its changes. It ran at its own doses, on flat faces, and is fitted to no case, but wasn't built blind to any. Growth counted, self-limited or not, at any temperature that the paper tried, unless one foreign solid stayed favoured. The figures are rev-vdW-DF2's. Its new cases are too few for a pass. Of 6 processes that grew the metal, it grew it in 3, but all of those are just old cases with one more dose. In 6 that grew an oxide or a nitride, it grew no metal, but nothing else either. For 7 precursors, its temperatures of decomposition were a mean 219 K from the published ones (42% of the absolute temperature; +162 K with its sign), or 120 K (23%; +40 K) if their carbon can become graphite, against 85 K for guessing their median. Many of the published ones are only upper bounds, and one is disputed. On the old cases, which are no test of the changes, it grew the metal in 19 of the 24 that did (RPBE in 4, and rev-vdW-DF2 in 2 if every adsorbate crowds every other), and wrongly in 3 of the 11 that didn't. It was off by 78 K (16%; +58 K) in 18 lowest reported temperatures of growth, against 47 K for guessing, and by 267 K (50%; +255 K) in 8 of decomposition, or 126 K (24%; +37 K) with graphite, against 86 K. Temperatures outside 50 to 650 °C count as those ends, and without graphite 9 of the 15 precursors didn't decompose below 650 °C. Most of the processes that grew the metal burn the ligands of Ru, Rh or Ir, and none confirms the model's growth from a chloride, or of a silicide or an aluminide. The model also missed our pass mark on published processes for Co, Cu, Ni, Pt, W and four nitrides, with no silicide or aluminide among them. They were listed beforehand, but the model was then changed after runs on closely related cycles, and a few weren't calculated. In rev-vdW-DF2 it grew the metal in 13 of 15 that did (7 if every adsorbate crowds every other, and 4 in RPBE), though two of those were only a Cu precursor's own decomposition. The count stayed at 13 until more of nitrogen's steps were added, which made it 14, but that came after these results had been seen, so the gain is no test. It grew the metal in just 2 of 12 more that had been set aside as poorer tests. It grew a conducting nitride in 2 of 10 that did, and only from 450 °C. Of 28 that gave an oxide, another nitride or nothing, it wrongly grew the conductor in 11 (4 with that crowding), and nothing in 14. With O₂ or O₃ as the only co-reactant, all 12 processes of Co, Cu, Ni and W really gave oxides, but it gave the metal in 7. It was off by a mean 122 K (23% of the absolute temperature; +89 K with its sign) in 11 lowest reported temperatures of growth, most of all on the nitrides, against 79 K for guessing their median. In 11 temperatures of decomposition, many only bounds and none on Cu or Ni, it was off by 264 K (51%; +264 K), or 135 K (26%; +84 K) with graphite, against 66 K. Those figures count as 650 °C the 2 that didn't grow below that, and the 7 that didn't decompose (1 with graphite)."], "members": [{"member": "Pt(CH2CHCH2)2", "note": "With shared crowding, 848 K. Any metal from the precursor by itself grows at this compound face's rates, though it would soon cover the face, so such growth may be false. The precursor's carbon has no sink in the model's main runs, so any that stays shuts the face, and limits the growth by assumption. A lack of deposition by the precursor alone, or a window's upper end, is therefore no sign that it's stable. In the other limit, if its carbon can also become graphite with no barrier, which may be too easy, the precursor alone first goes on depositing at 450 °C in rev-vdW-DF2. Only bare C atoms and chains become graphite, so any other fragments can jam the face, and delay that by over 100 K.", "rev-vdW-DF2": 723.0, "RPBE": 773.0}, {"member": "Pt(CH3)2(CO)2", "note": "Any metal from the precursor by itself grows at this compound face's rates, though it would soon cover the face, so such growth may be false. The precursor's carbon has no sink in the model's main runs, so any that stays shuts the face, and limits the growth by assumption. A lack of deposition by the precursor alone, or a window's upper end, is therefore no sign that it's stable. In the other limit, if its carbon can also become graphite with no barrier, which may be too easy, the precursor alone first goes on depositing at 275 °C in rev-vdW-DF2. Only bare C atoms and chains become graphite, so any other fragments can jam the face, and delay that by over 100 K.", "rev-vdW-DF2": 548.0, "r²SCAN+rVV10": 548.0, "optB88-vdW": 548.0, "RPBE": 623.0}, {"member": "Pt(CH3)2(cod)", "note": "No temperature can be given in rev-vdW-DF2 and r²SCAN+rVV10. Any metal from the precursor by itself grows at this compound face's rates, though it would soon cover the face, so such growth may be false. The precursor's carbon has no sink in the model's main runs, so any that stays shuts the face, and limits the growth by assumption. A lack of deposition by the precursor alone, or a window's upper end, is therefore no sign that it's stable. In the other limit, if its carbon can also become graphite with no barrier, which may be too easy, the precursor alone first goes on depositing at 550 °C in rev-vdW-DF2. Only bare C atoms and chains become graphite, so any other fragments can jam the face, and delay that by over 100 K.", "RPBE": 873.0}, {"member": "Pt(CH3)3Cp", "note": "No temperature can be given in rev-vdW-DF2, r²SCAN+rVV10, optB88-vdW and RPBE. The precursor's carbon has no sink in the model's main runs, so any that stays shuts the face, and limits the growth by assumption. A lack of deposition by the precursor alone, or a window's upper end, is therefore no sign that it's stable. In the other limit, if its carbon can also become graphite with no barrier, which may be too easy, the precursor alone first goes on depositing at 650 °C in rev-vdW-DF2. Only bare C atoms and chains become graphite, so any other fragments can jam the face, and delay that by over 100 K."}, {"member": "Pt(MeCp)(CH3)3", "note": "No temperature can be given in rev-vdW-DF2, r²SCAN+rVV10 and RPBE. Any metal from the precursor by itself grows at this compound face's rates, though it would soon cover the face, so such growth may be false. The precursor's carbon has no sink in the model's main runs, so any that stays shuts the face, and limits the growth by assumption. A lack of deposition by the precursor alone, or a window's upper end, is therefore no sign that it's stable. In the other limit, if its carbon can also become graphite with no barrier, which may be too easy, the precursor alone still stops up to 650 °C in rev-vdW-DF2. Other residues, or fragments that don't reach bare C, can still shut the face, so that is no sign of stability either."}, {"member": "Pt(PF3)4", "note": "With shared crowding, none. Any metal from the precursor by itself grows at this compound face's rates, though it would soon cover the face, so such growth may be false. At 400 °C in optB88-vdW the deposit rises in step with the precursor's dose, though the precursor alone deposits almost nothing. That run has only the shared steps, and may crowd the precursor's own O, N or Si differently, so either result may be false.", "rev-vdW-DF2": 523.0, "r²SCAN+rVV10": 598.0, "optB88-vdW": 498.0}, {"member": "Pt(acac)2", "note": "No temperature can be given in rev-vdW-DF2, r²SCAN+rVV10, optB88-vdW and RPBE. The precursor's carbon has no sink in the model's main runs, so any that stays shuts the face, and limits the growth by assumption. A lack of deposition by the precursor alone, or a window's upper end, is therefore no sign that it's stable. In the other limit, if its carbon can also become graphite with no barrier, which may be too easy, the precursor alone still stops up to 650 °C in rev-vdW-DF2. Other residues, or fragments that don't reach bare C, can still shut the face, so that is no sign of stability either. Near or below the simulated amounts of O*, DFT's layers rebuild the face or react, so their saturation is unsure, and a real face may go on reacting."}, {"member": "PtCl2(CO)2", "note": "Any metal from the precursor by itself grows at this compound face's rates, though it would soon cover the face, so such growth may be false. The precursor's carbon has no sink in the model's main runs, so any that stays shuts the face, and limits the growth by assumption. A lack of deposition by the precursor alone, or a window's upper end, is therefore no sign that it's stable. In the other limit, if its carbon can also become graphite with no barrier, which may be too easy, the precursor alone first goes on depositing at 450 °C in rev-vdW-DF2. Only bare C atoms and chains become graphite, so any other fragments can jam the face, and delay that by over 100 K. Near or below the simulated amounts of Pt*, DFT's layers rebuild the face or react, so their saturation is unsure, and a real face may go on reacting.", "rev-vdW-DF2": 723.0, "r²SCAN+rVV10": 798.0, "optB88-vdW": 723.0, "RPBE": 773.0}, {"member": "PtF6", "note": "PtF4 or PtF5 leaves as fast as its vapour pressure in the model allows at 50 to 75 °C in rev-vdW-DF2; 175 °C in r²SCAN+rVV10; 125 °C in optB88-vdW. That rate is an upper bound, and the pressure can be several powers of ten off, so any etching, onset or end of growth there is unsure. Near or below the simulated amounts of Pt* and F*, DFT's layers rebuild the face or react, so their saturation is unsure, and a real face may go on reacting."}]}, {"quantity": "the lowest temperature at which one dose of the precursor by itself leaves a C atom a nm² in broken ligands, in K", "methods_and_checks": ["Our own mean-field simulations of thermal ALD on one face of the film, every 25 °C from 50 to 650 °C, with rate constants from plane-wave DFT: rev-vdW-DF2's structures and vibrations, and each functional's single points. Doses are 10 Pa of the precursor for 2 s and 100 Pa of each co-reactant for 10 s. optB88-vdW is close kin to rev-vdW-DF2, and RPBE has no dispersion, which can give a molecule a false barrier to landing. The model has only the film's own surface and buries free carbon only where a quantity says so, so it can miss the decomposition that ends a real window. It assumes that by-products never return, so that an uphill cycle can run, that a dose of Si or B limits itself, and that just one layer of a compound film can react in a cycle, and mixes freely. It also assumes that H and a co-reactant's own species don't crowd the precursor's, though in DFT's layers they do. Many windows rest on that, so a note gives rev-vdW-DF2's value with shared crowding where it differs. Each cycle has its own list of steps, whose choice can change a carbon-bearing precursor's growth hundreds of times, and decide whether there is any. A full layer can jam, since a step's products need their whole size in it, which can give a false lack of growth. Growth can be very sensitive to those sizes: making one residue 7% smaller cut one cycle's a hundredfold, and giving fragments that differ only in H their own sizes, in place of one, moved some onsets by over 200 K, in several functionals alike. Growth counts as the film's where it's near its composition, the precursor doesn't go on depositing with its residues, and no one foreign solid stays favoured, with over one atom a nm² of its foreign elements on the face, through all the doses (in unlimited growth, the precursor's) of the last cycle, or of most of the last ones where they swing. One usually is after some dose, so a real film may be impure. Growth doesn't count as self-limited where a longer dose of the precursor, or of a co-reactant with Al or Zn, was found to raise the deposit steeply, to several layers. All four functionals put every checked deposition from a halide, a carbonyl or RuO4 too far uphill, by about half of its enthalpy's mean size, so a lack of growth, or etching, may be false even where they agree. This model missed our pass mark against published processes (70% of each outcome right, and temperatures within 50 K, better than guessing their median and 75% in order). So did an earlier version, whose cases guided its changes. It ran at its own doses, on flat faces, and is fitted to no case, but wasn't built blind to any. Growth counted, self-limited or not, at any temperature that the paper tried, unless one foreign solid stayed favoured. The figures are rev-vdW-DF2's. Its new cases are too few for a pass. Of 6 processes that grew the metal, it grew it in 3, but all of those are just old cases with one more dose. In 6 that grew an oxide or a nitride, it grew no metal, but nothing else either. For 7 precursors, its temperatures of decomposition were a mean 219 K from the published ones (42% of the absolute temperature; +162 K with its sign), or 120 K (23%; +40 K) if their carbon can become graphite, against 85 K for guessing their median. Many of the published ones are only upper bounds, and one is disputed. On the old cases, which are no test of the changes, it grew the metal in 19 of the 24 that did (RPBE in 4, and rev-vdW-DF2 in 2 if every adsorbate crowds every other), and wrongly in 3 of the 11 that didn't. It was off by 78 K (16%; +58 K) in 18 lowest reported temperatures of growth, against 47 K for guessing, and by 267 K (50%; +255 K) in 8 of decomposition, or 126 K (24%; +37 K) with graphite, against 86 K. Temperatures outside 50 to 650 °C count as those ends, and without graphite 9 of the 15 precursors didn't decompose below 650 °C. Most of the processes that grew the metal burn the ligands of Ru, Rh or Ir, and none confirms the model's growth from a chloride, or of a silicide or an aluminide. The model also missed our pass mark on published processes for Co, Cu, Ni, Pt, W and four nitrides, with no silicide or aluminide among them. They were listed beforehand, but the model was then changed after runs on closely related cycles, and a few weren't calculated. In rev-vdW-DF2 it grew the metal in 13 of 15 that did (7 if every adsorbate crowds every other, and 4 in RPBE), though two of those were only a Cu precursor's own decomposition. The count stayed at 13 until more of nitrogen's steps were added, which made it 14, but that came after these results had been seen, so the gain is no test. It grew the metal in just 2 of 12 more that had been set aside as poorer tests. It grew a conducting nitride in 2 of 10 that did, and only from 450 °C. Of 28 that gave an oxide, another nitride or nothing, it wrongly grew the conductor in 11 (4 with that crowding), and nothing in 14. With O₂ or O₃ as the only co-reactant, all 12 processes of Co, Cu, Ni and W really gave oxides, but it gave the metal in 7. It was off by a mean 122 K (23% of the absolute temperature; +89 K with its sign) in 11 lowest reported temperatures of growth, most of all on the nitrides, against 79 K for guessing their median. In 11 temperatures of decomposition, many only bounds and none on Cu or Ni, it was off by 264 K (51%; +264 K), or 135 K (26%; +84 K) with graphite, against 66 K. Those figures count as 650 °C the 2 that didn't grow below that, and the 7 that didn't decompose (1 with graphite)."], "members": [{"member": "Pt(CH2CHCH2)2", "note": "Perhaps lower in rev-vdW-DF2, r²SCAN+rVV10, optB88-vdW and RPBE. With shared crowding, 373 K. Any metal from the precursor by itself grows at this compound face's rates, though it would soon cover the face, so such growth may be false. The precursor's carbon has no sink in the model's main runs, so any that stays shuts the face, and limits the growth by assumption. A lack of deposition by the precursor alone, or a window's upper end, is therefore no sign that it's stable. In the other limit, if its carbon can also become graphite with no barrier, which may be too easy, the precursor alone first goes on depositing at 450 °C in rev-vdW-DF2. Only bare C atoms and chains become graphite, so any other fragments can jam the face, and delay that by over 100 K.", "rev-vdW-DF2": 323.0, "r²SCAN+rVV10": 323.0, "optB88-vdW": 323.0, "RPBE": 323.0}, {"member": "Pt(CH3)2(CO)2", "note": "Any metal from the precursor by itself grows at this compound face's rates, though it would soon cover the face, so such growth may be false. The precursor's carbon has no sink in the model's main runs, so any that stays shuts the face, and limits the growth by assumption. A lack of deposition by the precursor alone, or a window's upper end, is therefore no sign that it's stable. In the other limit, if its carbon can also become graphite with no barrier, which may be too easy, the precursor alone first goes on depositing at 275 °C in rev-vdW-DF2. Only bare C atoms and chains become graphite, so any other fragments can jam the face, and delay that by over 100 K."}, {"member": "Pt(CH3)2(cod)", "note": "Any metal from the precursor by itself grows at this compound face's rates, though it would soon cover the face, so such growth may be false. The precursor's carbon has no sink in the model's main runs, so any that stays shuts the face, and limits the growth by assumption. A lack of deposition by the precursor alone, or a window's upper end, is therefore no sign that it's stable. In the other limit, if its carbon can also become graphite with no barrier, which may be too easy, the precursor alone first goes on depositing at 550 °C in rev-vdW-DF2. Only bare C atoms and chains become graphite, so any other fragments can jam the face, and delay that by over 100 K.", "rev-vdW-DF2": 348.0, "r²SCAN+rVV10": 398.0, "optB88-vdW": 348.0, "RPBE": 548.0}, {"member": "Pt(CH3)3Cp", "note": "Perhaps lower in optB88-vdW. With shared crowding, 448 K. The precursor's carbon has no sink in the model's main runs, so any that stays shuts the face, and limits the growth by assumption. A lack of deposition by the precursor alone, or a window's upper end, is therefore no sign that it's stable. In the other limit, if its carbon can also become graphite with no barrier, which may be too easy, the precursor alone first goes on depositing at 650 °C in rev-vdW-DF2. Only bare C atoms and chains become graphite, so any other fragments can jam the face, and delay that by over 100 K.", "rev-vdW-DF2": 398.0, "r²SCAN+rVV10": 348.0, "optB88-vdW": 323.0}, {"member": "Pt(MeCp)(CH3)3", "note": "Perhaps lower in rev-vdW-DF2, r²SCAN+rVV10 and optB88-vdW. With shared crowding, 348 K. Any metal from the precursor by itself grows at this compound face's rates, though it would soon cover the face, so such growth may be false. The precursor's carbon has no sink in the model's main runs, so any that stays shuts the face, and limits the growth by assumption. A lack of deposition by the precursor alone, or a window's upper end, is therefore no sign that it's stable. In the other limit, if its carbon can also become graphite with no barrier, which may be too easy, the precursor alone still stops up to 650 °C in rev-vdW-DF2. Other residues, or fragments that don't reach bare C, can still shut the face, so that is no sign of stability either.", "rev-vdW-DF2": 323.0, "r²SCAN+rVV10": 323.0, "optB88-vdW": 323.0}, {"member": "Pt(acac)2", "note": "Perhaps lower in rev-vdW-DF2, r²SCAN+rVV10 and optB88-vdW. The precursor's carbon has no sink in the model's main runs, so any that stays shuts the face, and limits the growth by assumption. A lack of deposition by the precursor alone, or a window's upper end, is therefore no sign that it's stable. In the other limit, if its carbon can also become graphite with no barrier, which may be too easy, the precursor alone still stops up to 650 °C in rev-vdW-DF2. Other residues, or fragments that don't reach bare C, can still shut the face, so that is no sign of stability either. Near or below the simulated amounts of O*, DFT's layers rebuild the face or react, so their saturation is unsure, and a real face may go on reacting.", "rev-vdW-DF2": 323.0, "r²SCAN+rVV10": 323.0, "optB88-vdW": 323.0}, {"member": "PtCl2(CO)2", "note": "Any metal from the precursor by itself grows at this compound face's rates, though it would soon cover the face, so such growth may be false. The precursor's carbon has no sink in the model's main runs, so any that stays shuts the face, and limits the growth by assumption. A lack of deposition by the precursor alone, or a window's upper end, is therefore no sign that it's stable. In the other limit, if its carbon can also become graphite with no barrier, which may be too easy, the precursor alone first goes on depositing at 450 °C in rev-vdW-DF2. Only bare C atoms and chains become graphite, so any other fragments can jam the face, and delay that by over 100 K. Near or below the simulated amounts of Pt*, DFT's layers rebuild the face or react, so their saturation is unsure, and a real face may go on reacting."}], "agreement": {"margin": 25.0, "all methods but RPBE": {"on_each_member's_sign": {"agree": 5, "disagree": 0}, "on_each_pair's_order": {"agree": 0, "disagree": 1, "too_close_to_tell": 9}}, "all methods": {"on_each_member's_sign": {"agree": 5, "disagree": 0}, "on_each_pair's_order": {"agree": 0, "disagree": 1, "too_close_to_tell": 9}}, "r²SCAN+rVV10 against rev-vdW-DF2": {"on_each_member's_sign": {"agree": 5, "disagree": 0}, "on_each_pair's_order": {"agree": 0, "disagree": 1, "too_close_to_tell": 9}, "mean_difference": 0.0, "mean_absolute_difference_as_percent_of_the_mean_size": 5.8, "mean_absolute_difference_in_changes_between_members_as_percent_of_their_mean_size": 114.3}, "optB88-vdW against rev-vdW-DF2": {"on_each_member's_sign": {"agree": 5, "disagree": 0}, "on_each_pair's_order": {"agree": 0, "disagree": 0, "too_close_to_tell": 10}, "mean_difference": -15.0, "mean_absolute_difference_as_percent_of_the_mean_size": 4.4, "mean_absolute_difference_in_changes_between_members_as_percent_of_their_mean_size": 85.7}, "RPBE against rev-vdW-DF2": {"on_each_member's_sign": {"agree": 2, "disagree": 0}, "on_each_pair's_order": {"agree": 0, "disagree": 0, "too_close_to_tell": 1}, "mean_difference": 100.0, "mean_absolute_difference_as_percent_of_the_mean_size": 29.8, "mean_absolute_difference_in_changes_between_members_as_percent_of_their_mean_size": null}}}, {"quantity": "the lowest temperature at which the precursor by itself goes on depositing if its carbon can also become graphite with no barrier, in K", "methods_and_checks": ["Our own mean-field simulations of thermal ALD on one face of the film, every 25 °C from 50 to 650 °C, with rate constants from plane-wave DFT: rev-vdW-DF2's structures and vibrations, and each functional's single points. Doses are 10 Pa of the precursor for 2 s and 100 Pa of each co-reactant for 10 s. optB88-vdW is close kin to rev-vdW-DF2, and RPBE has no dispersion, which can give a molecule a false barrier to landing. The model has only the film's own surface and buries free carbon only where a quantity says so, so it can miss the decomposition that ends a real window. It assumes that by-products never return, so that an uphill cycle can run, that a dose of Si or B limits itself, and that just one layer of a compound film can react in a cycle, and mixes freely. It also assumes that H and a co-reactant's own species don't crowd the precursor's, though in DFT's layers they do. Many windows rest on that, so a note gives rev-vdW-DF2's value with shared crowding where it differs. Each cycle has its own list of steps, whose choice can change a carbon-bearing precursor's growth hundreds of times, and decide whether there is any. A full layer can jam, since a step's products need their whole size in it, which can give a false lack of growth. Growth can be very sensitive to those sizes: making one residue 7% smaller cut one cycle's a hundredfold, and giving fragments that differ only in H their own sizes, in place of one, moved some onsets by over 200 K, in several functionals alike. Growth counts as the film's where it's near its composition, the precursor doesn't go on depositing with its residues, and no one foreign solid stays favoured, with over one atom a nm² of its foreign elements on the face, through all the doses (in unlimited growth, the precursor's) of the last cycle, or of most of the last ones where they swing. One usually is after some dose, so a real film may be impure. Growth doesn't count as self-limited where a longer dose of the precursor, or of a co-reactant with Al or Zn, was found to raise the deposit steeply, to several layers. All four functionals put every checked deposition from a halide, a carbonyl or RuO4 too far uphill, by about half of its enthalpy's mean size, so a lack of growth, or etching, may be false even where they agree. This model missed our pass mark against published processes (70% of each outcome right, and temperatures within 50 K, better than guessing their median and 75% in order). So did an earlier version, whose cases guided its changes. It ran at its own doses, on flat faces, and is fitted to no case, but wasn't built blind to any. Growth counted, self-limited or not, at any temperature that the paper tried, unless one foreign solid stayed favoured. The figures are rev-vdW-DF2's. Its new cases are too few for a pass. Of 6 processes that grew the metal, it grew it in 3, but all of those are just old cases with one more dose. In 6 that grew an oxide or a nitride, it grew no metal, but nothing else either. For 7 precursors, its temperatures of decomposition were a mean 219 K from the published ones (42% of the absolute temperature; +162 K with its sign), or 120 K (23%; +40 K) if their carbon can become graphite, against 85 K for guessing their median. Many of the published ones are only upper bounds, and one is disputed. On the old cases, which are no test of the changes, it grew the metal in 19 of the 24 that did (RPBE in 4, and rev-vdW-DF2 in 2 if every adsorbate crowds every other), and wrongly in 3 of the 11 that didn't. It was off by 78 K (16%; +58 K) in 18 lowest reported temperatures of growth, against 47 K for guessing, and by 267 K (50%; +255 K) in 8 of decomposition, or 126 K (24%; +37 K) with graphite, against 86 K. Temperatures outside 50 to 650 °C count as those ends, and without graphite 9 of the 15 precursors didn't decompose below 650 °C. Most of the processes that grew the metal burn the ligands of Ru, Rh or Ir, and none confirms the model's growth from a chloride, or of a silicide or an aluminide. The model also missed our pass mark on published processes for Co, Cu, Ni, Pt, W and four nitrides, with no silicide or aluminide among them. They were listed beforehand, but the model was then changed after runs on closely related cycles, and a few weren't calculated. In rev-vdW-DF2 it grew the metal in 13 of 15 that did (7 if every adsorbate crowds every other, and 4 in RPBE), though two of those were only a Cu precursor's own decomposition. The count stayed at 13 until more of nitrogen's steps were added, which made it 14, but that came after these results had been seen, so the gain is no test. It grew the metal in just 2 of 12 more that had been set aside as poorer tests. It grew a conducting nitride in 2 of 10 that did, and only from 450 °C. Of 28 that gave an oxide, another nitride or nothing, it wrongly grew the conductor in 11 (4 with that crowding), and nothing in 14. With O₂ or O₃ as the only co-reactant, all 12 processes of Co, Cu, Ni and W really gave oxides, but it gave the metal in 7. It was off by a mean 122 K (23% of the absolute temperature; +89 K with its sign) in 11 lowest reported temperatures of growth, most of all on the nitrides, against 79 K for guessing their median. In 11 temperatures of decomposition, many only bounds and none on Cu or Ni, it was off by 264 K (51%; +264 K), or 135 K (26%; +84 K) with graphite, against 66 K. Those figures count as 650 °C the 2 that didn't grow below that, and the 7 that didn't decompose (1 with graphite)."], "members": [{"member": "Pt(CH2CHCH2)2", "note": "With shared crowding, 823 K. Any metal from the precursor by itself grows at this compound face's rates, though it would soon cover the face, so such growth may be false. The precursor's carbon has no sink in the model's main runs, so any that stays shuts the face, and limits the growth by assumption. A lack of deposition by the precursor alone, or a window's upper end, is therefore no sign that it's stable. In the other limit, if its carbon can also become graphite with no barrier, which may be too easy, the precursor alone first goes on depositing at 450 °C in rev-vdW-DF2. Only bare C atoms and chains become graphite, so any other fragments can jam the face, and delay that by over 100 K.", "rev-vdW-DF2": 723.0, "RPBE": 773.0}, {"member": "Pt(CH3)2(CO)2", "note": "Any metal from the precursor by itself grows at this compound face's rates, though it would soon cover the face, so such growth may be false. The precursor's carbon has no sink in the model's main runs, so any that stays shuts the face, and limits the growth by assumption. A lack of deposition by the precursor alone, or a window's upper end, is therefore no sign that it's stable. In the other limit, if its carbon can also become graphite with no barrier, which may be too easy, the precursor alone first goes on depositing at 275 °C in rev-vdW-DF2. Only bare C atoms and chains become graphite, so any other fragments can jam the face, and delay that by over 100 K.", "rev-vdW-DF2": 548.0, "r²SCAN+rVV10": 548.0, "optB88-vdW": 548.0, "RPBE": 623.0}, {"member": "Pt(CH3)2(cod)", "note": "Any metal from the precursor by itself grows at this compound face's rates, though it would soon cover the face, so such growth may be false. The precursor's carbon has no sink in the model's main runs, so any that stays shuts the face, and limits the growth by assumption. A lack of deposition by the precursor alone, or a window's upper end, is therefore no sign that it's stable. In the other limit, if its carbon can also become graphite with no barrier, which may be too easy, the precursor alone first goes on depositing at 550 °C in rev-vdW-DF2. Only bare C atoms and chains become graphite, so any other fragments can jam the face, and delay that by over 100 K.", "rev-vdW-DF2": 823.0, "r²SCAN+rVV10": 848.0, "optB88-vdW": 823.0, "RPBE": 873.0}, {"member": "Pt(CH3)3Cp", "note": "No temperature can be given in r²SCAN+rVV10 and RPBE. With shared crowding, none. The precursor's carbon has no sink in the model's main runs, so any that stays shuts the face, and limits the growth by assumption. A lack of deposition by the precursor alone, or a window's upper end, is therefore no sign that it's stable. In the other limit, if its carbon can also become graphite with no barrier, which may be too easy, the precursor alone first goes on depositing at 650 °C in rev-vdW-DF2. Only bare C atoms and chains become graphite, so any other fragments can jam the face, and delay that by over 100 K."}, {"member": "Pt(MeCp)(CH3)3", "note": "No temperature can be given in rev-vdW-DF2, r²SCAN+rVV10 and RPBE. Any metal from the precursor by itself grows at this compound face's rates, though it would soon cover the face, so such growth may be false. The precursor's carbon has no sink in the model's main runs, so any that stays shuts the face, and limits the growth by assumption. A lack of deposition by the precursor alone, or a window's upper end, is therefore no sign that it's stable. In the other limit, if its carbon can also become graphite with no barrier, which may be too easy, the precursor alone still stops up to 650 °C in rev-vdW-DF2. Other residues, or fragments that don't reach bare C, can still shut the face, so that is no sign of stability either."}, {"member": "Pt(acac)2", "note": "No temperature can be given in rev-vdW-DF2, r²SCAN+rVV10, optB88-vdW and RPBE. The precursor's carbon has no sink in the model's main runs, so any that stays shuts the face, and limits the growth by assumption. A lack of deposition by the precursor alone, or a window's upper end, is therefore no sign that it's stable. In the other limit, if its carbon can also become graphite with no barrier, which may be too easy, the precursor alone still stops up to 650 °C in rev-vdW-DF2. Other residues, or fragments that don't reach bare C, can still shut the face, so that is no sign of stability either. Near or below the simulated amounts of O*, DFT's layers rebuild the face or react, so their saturation is unsure, and a real face may go on reacting."}, {"member": "PtCl2(CO)2", "note": "Any metal from the precursor by itself grows at this compound face's rates, though it would soon cover the face, so such growth may be false. The precursor's carbon has no sink in the model's main runs, so any that stays shuts the face, and limits the growth by assumption. A lack of deposition by the precursor alone, or a window's upper end, is therefore no sign that it's stable. In the other limit, if its carbon can also become graphite with no barrier, which may be too easy, the precursor alone first goes on depositing at 450 °C in rev-vdW-DF2. Only bare C atoms and chains become graphite, so any other fragments can jam the face, and delay that by over 100 K. Near or below the simulated amounts of Pt*, DFT's layers rebuild the face or react, so their saturation is unsure, and a real face may go on reacting.", "rev-vdW-DF2": 723.0, "r²SCAN+rVV10": 798.0, "optB88-vdW": 723.0, "RPBE": 773.0}]}, {"quantity": "the width of the film's window of self-limited growth up to 400 °C, in K (25 for each temperature in it)", "methods_and_checks": ["Our own mean-field simulations of thermal ALD on one face of the film, every 25 °C from 50 to 650 °C, with rate constants from plane-wave DFT: rev-vdW-DF2's structures and vibrations, and each functional's single points. Doses are 10 Pa of the precursor for 2 s and 100 Pa of each co-reactant for 10 s. optB88-vdW is close kin to rev-vdW-DF2, and RPBE has no dispersion, which can give a molecule a false barrier to landing. The model has only the film's own surface and buries free carbon only where a quantity says so, so it can miss the decomposition that ends a real window. It assumes that by-products never return, so that an uphill cycle can run, that a dose of Si or B limits itself, and that just one layer of a compound film can react in a cycle, and mixes freely. It also assumes that H and a co-reactant's own species don't crowd the precursor's, though in DFT's layers they do. Many windows rest on that, so a note gives rev-vdW-DF2's value with shared crowding where it differs. Each cycle has its own list of steps, whose choice can change a carbon-bearing precursor's growth hundreds of times, and decide whether there is any. A full layer can jam, since a step's products need their whole size in it, which can give a false lack of growth. Growth can be very sensitive to those sizes: making one residue 7% smaller cut one cycle's a hundredfold, and giving fragments that differ only in H their own sizes, in place of one, moved some onsets by over 200 K, in several functionals alike. Growth counts as the film's where it's near its composition, the precursor doesn't go on depositing with its residues, and no one foreign solid stays favoured, with over one atom a nm² of its foreign elements on the face, through all the doses (in unlimited growth, the precursor's) of the last cycle, or of most of the last ones where they swing. One usually is after some dose, so a real film may be impure. Growth doesn't count as self-limited where a longer dose of the precursor, or of a co-reactant with Al or Zn, was found to raise the deposit steeply, to several layers. All four functionals put every checked deposition from a halide, a carbonyl or RuO4 too far uphill, by about half of its enthalpy's mean size, so a lack of growth, or etching, may be false even where they agree. This model missed our pass mark against published processes (70% of each outcome right, and temperatures within 50 K, better than guessing their median and 75% in order). So did an earlier version, whose cases guided its changes. It ran at its own doses, on flat faces, and is fitted to no case, but wasn't built blind to any. Growth counted, self-limited or not, at any temperature that the paper tried, unless one foreign solid stayed favoured. The figures are rev-vdW-DF2's. Its new cases are too few for a pass. Of 6 processes that grew the metal, it grew it in 3, but all of those are just old cases with one more dose. In 6 that grew an oxide or a nitride, it grew no metal, but nothing else either. For 7 precursors, its temperatures of decomposition were a mean 219 K from the published ones (42% of the absolute temperature; +162 K with its sign), or 120 K (23%; +40 K) if their carbon can become graphite, against 85 K for guessing their median. Many of the published ones are only upper bounds, and one is disputed. On the old cases, which are no test of the changes, it grew the metal in 19 of the 24 that did (RPBE in 4, and rev-vdW-DF2 in 2 if every adsorbate crowds every other), and wrongly in 3 of the 11 that didn't. It was off by 78 K (16%; +58 K) in 18 lowest reported temperatures of growth, against 47 K for guessing, and by 267 K (50%; +255 K) in 8 of decomposition, or 126 K (24%; +37 K) with graphite, against 86 K. Temperatures outside 50 to 650 °C count as those ends, and without graphite 9 of the 15 precursors didn't decompose below 650 °C. Most of the processes that grew the metal burn the ligands of Ru, Rh or Ir, and none confirms the model's growth from a chloride, or of a silicide or an aluminide. The model also missed our pass mark on published processes for Co, Cu, Ni, Pt, W and four nitrides, with no silicide or aluminide among them. They were listed beforehand, but the model was then changed after runs on closely related cycles, and a few weren't calculated. In rev-vdW-DF2 it grew the metal in 13 of 15 that did (7 if every adsorbate crowds every other, and 4 in RPBE), though two of those were only a Cu precursor's own decomposition. The count stayed at 13 until more of nitrogen's steps were added, which made it 14, but that came after these results had been seen, so the gain is no test. It grew the metal in just 2 of 12 more that had been set aside as poorer tests. It grew a conducting nitride in 2 of 10 that did, and only from 450 °C. Of 28 that gave an oxide, another nitride or nothing, it wrongly grew the conductor in 11 (4 with that crowding), and nothing in 14. With O₂ or O₃ as the only co-reactant, all 12 processes of Co, Cu, Ni and W really gave oxides, but it gave the metal in 7. It was off by a mean 122 K (23% of the absolute temperature; +89 K with its sign) in 11 lowest reported temperatures of growth, most of all on the nitrides, against 79 K for guessing their median. In 11 temperatures of decomposition, many only bounds and none on Cu or Ni, it was off by 264 K (51%; +264 K), or 135 K (26%; +84 K) with graphite, against 66 K. Those figures count as 650 °C the 2 that didn't grow below that, and the 7 that didn't decompose (1 with graphite)."], "members": [{"member": "Pt(CH2CHCH2)2", "note": "Any metal from the precursor by itself grows at this compound face's rates, though it would soon cover the face, so such growth may be false. The precursor's carbon has no sink in the model's main runs, so any that stays shuts the face, and limits the growth by assumption. A lack of deposition by the precursor alone, or a window's upper end, is therefore no sign that it's stable. In the other limit, if its carbon can also become graphite with no barrier, which may be too easy, the precursor alone first goes on depositing at 450 °C in rev-vdW-DF2. Only bare C atoms and chains become graphite, so any other fragments can jam the face, and delay that by over 100 K. Near or below the simulated amounts of Si*, DFT's layers rebuild the face or react, so their saturation is unsure, and a real face may go on reacting.", "rev-vdW-DF2": 0.0, "r²SCAN+rVV10": 0.0, "optB88-vdW": 0.0, "RPBE": 0.0}, {"member": "Pt(CH3)2(CO)2", "note": "Any metal from the precursor by itself grows at this compound face's rates, though it would soon cover the face, so such growth may be false. The precursor's carbon has no sink in the model's main runs, so any that stays shuts the face, and limits the growth by assumption. A lack of deposition by the precursor alone, or a window's upper end, is therefore no sign that it's stable. In the other limit, if its carbon can also become graphite with no barrier, which may be too easy, the precursor alone first goes on depositing at 275 °C in rev-vdW-DF2. Only bare C atoms and chains become graphite, so any other fragments can jam the face, and delay that by over 100 K. Near or below the simulated amounts of Si*, DFT's layers rebuild the face or react, so their saturation is unsure, and a real face may go on reacting.", "rev-vdW-DF2": 0.0, "r²SCAN+rVV10": 0.0, "optB88-vdW": 0.0, "RPBE": 0.0}, {"member": "Pt(CH3)2(cod)", "note": "Any metal from the precursor by itself grows at this compound face's rates, though it would soon cover the face, so such growth may be false. The precursor's carbon has no sink in the model's main runs, so any that stays shuts the face, and limits the growth by assumption. A lack of deposition by the precursor alone, or a window's upper end, is therefore no sign that it's stable. In the other limit, if its carbon can also become graphite with no barrier, which may be too easy, the precursor alone first goes on depositing at 550 °C in rev-vdW-DF2. Only bare C atoms and chains become graphite, so any other fragments can jam the face, and delay that by over 100 K. Near or below the simulated amounts of Si*, DFT's layers rebuild the face or react, so their saturation is unsure, and a real face may go on reacting.", "rev-vdW-DF2": 0.0, "r²SCAN+rVV10": 0.0, "optB88-vdW": 0.0, "RPBE": 0.0}, {"member": "Pt(CH3)3Cp", "note": "The precursor's carbon has no sink in the model's main runs, so any that stays shuts the face, and limits the growth by assumption. A lack of deposition by the precursor alone, or a window's upper end, is therefore no sign that it's stable. In the other limit, if its carbon can also become graphite with no barrier, which may be too easy, the precursor alone first goes on depositing at 650 °C in rev-vdW-DF2. Only bare C atoms and chains become graphite, so any other fragments can jam the face, and delay that by over 100 K. Near or below the simulated amounts of Si*, DFT's layers rebuild the face or react, so their saturation is unsure, and a real face may go on reacting.", "rev-vdW-DF2": 0.0, "r²SCAN+rVV10": 0.0, "optB88-vdW": 0.0, "RPBE": 0.0}, {"member": "Pt(MeCp)(CH3)3", "note": "Any metal from the precursor by itself grows at this compound face's rates, though it would soon cover the face, so such growth may be false. The precursor's carbon has no sink in the model's main runs, so any that stays shuts the face, and limits the growth by assumption. A lack of deposition by the precursor alone, or a window's upper end, is therefore no sign that it's stable. In the other limit, if its carbon can also become graphite with no barrier, which may be too easy, the precursor alone still stops up to 650 °C in rev-vdW-DF2. Other residues, or fragments that don't reach bare C, can still shut the face, so that is no sign of stability either. Near or below the simulated amounts of Si*, DFT's layers rebuild the face or react, so their saturation is unsure, and a real face may go on reacting.", "rev-vdW-DF2": 0.0, "r²SCAN+rVV10": 0.0, "optB88-vdW": 0.0, "RPBE": 0.0}, {"member": "Pt(PF3)4", "note": "Any metal from the precursor by itself grows at this compound face's rates, though it would soon cover the face, so such growth may be false. At 400 °C in optB88-vdW the deposit rises in step with the precursor's dose, though the precursor alone deposits almost nothing. That run has only the shared steps, and may crowd the precursor's own O, N or Si differently, so either result may be false. Growth counts as self-limited at 525 to 650 °C in rev-vdW-DF2; 475 to 650 °C in optB88-vdW, though it's unlimited at a lower temperature. Only thresholds tell the two apart, so it may still rise in step with the dose. At 400 °C in optB88-vdW the cycles don't settle, but swing, and their mean is given. Such swings need the model's uniform layer, and may not be real. Near or below the simulated amounts of Si*, DFT's layers rebuild the face or react, so their saturation is unsure, and a real face may go on reacting.", "rev-vdW-DF2": 0.0, "r²SCAN+rVV10": 0.0, "optB88-vdW": 0.0, "RPBE": 0.0}, {"member": "Pt(acac)2", "note": "The precursor's carbon has no sink in the model's main runs, so any that stays shuts the face, and limits the growth by assumption. A lack of deposition by the precursor alone, or a window's upper end, is therefore no sign that it's stable. In the other limit, if its carbon can also become graphite with no barrier, which may be too easy, the precursor alone still stops up to 650 °C in rev-vdW-DF2. Other residues, or fragments that don't reach bare C, can still shut the face, so that is no sign of stability either. Near or below the simulated amounts of O* and Si*, DFT's layers rebuild the face or react, so their saturation is unsure, and a real face may go on reacting.", "rev-vdW-DF2": 0.0, "r²SCAN+rVV10": 0.0, "optB88-vdW": 0.0, "RPBE": 0.0}, {"member": "PtCl2(CO)2", "note": "With shared crowding, 0 K. At 375 °C rev-vdW-DF2 favours solid C after SiH3CH3, by 1.10 eV an atom. The model keeps such atoms on top, for another dose to remove, so a real film may be less pure, or that solid. At 500 to 550 °C in RPBE the deposit's ratio of Si to Pt is over an eighth off 1, so some or all of it is another silicide or the metal, though it counts as PtSi. Any metal from the precursor by itself grows at this compound face's rates, though it would soon cover the face, so such growth may be false. The precursor's carbon has no sink in the model's main runs, so any that stays shuts the face, and limits the growth by assumption. A lack of deposition by the precursor alone, or a window's upper end, is therefore no sign that it's stable. In the other limit, if its carbon can also become graphite with no barrier, which may be too easy, the precursor alone first goes on depositing at 450 °C in rev-vdW-DF2. Only bare C atoms and chains become graphite, so any other fragments can jam the face, and delay that by over 100 K. In rev-vdW-DF2 at 300 to 400 °C a dose converts or removes nearly all of the main solid in the one layer within reach, so with a deeper reach it might go on. Near or below the simulated amounts of Pt* and Si*, DFT's layers rebuild the face or react, so their saturation is unsure, and a real face may go on reacting.", "rev-vdW-DF2": 75.0, "r²SCAN+rVV10": 25.0, "optB88-vdW": 75.0, "RPBE": 0.0}, {"member": "PtF6", "note": "With shared crowding, 0 K. At 325 °C rev-vdW-DF2 favours solid C after SiH3CH3, by 1.14 eV an atom. The model keeps such atoms on top, for another dose to remove, so a real film may be less pure, or that solid. At 250 °C in rev-vdW-DF2; 250 °C in r²SCAN+rVV10; 275 to 300 °C in optB88-vdW; 575 °C in RPBE the deposit's ratio of Si to Pt is over an eighth off 1, so some or all of it is another silicide or the metal, though it counts as PtSi. PtF4 or PtF5 leaves as fast as its vapour pressure in the model allows at 50 to 75 °C in rev-vdW-DF2; 175 to 225 °C in r²SCAN+rVV10; 100 to 150 °C in optB88-vdW. That rate is an upper bound, and the pressure can be several powers of ten off, so any etching, onset or end of growth there is unsure. In rev-vdW-DF2 at 225 to 400 °C a dose converts or removes nearly all of the main solid in the one layer within reach, so with a deeper reach it might go on. Near or below the simulated amounts of Pt*, F* and Si*, DFT's layers rebuild the face or react, so their saturation is unsure, and a real face may go on reacting.", "rev-vdW-DF2": 175.0, "r²SCAN+rVV10": 175.0, "optB88-vdW": 150.0, "RPBE": 0.0}], "agreement": {"margin": 25.0, "all methods but RPBE": {"on_each_member's_sign": {"agree": 1, "disagree": 0, "too_close_to_tell": 8}, "on_each_pair's_order": {"agree": 8, "disagree": 0, "too_close_to_tell": 28}}, "all methods": {"on_each_member's_sign": {"agree": 0, "disagree": 0, "too_close_to_tell": 9}, "on_each_pair's_order": {"agree": 0, "disagree": 0, "too_close_to_tell": 36}}, "r²SCAN+rVV10 against rev-vdW-DF2": {"on_each_member's_sign": {"agree": 1, "disagree": 0, "too_close_to_tell": 8}, "on_each_pair's_order": {"agree": 8, "disagree": 0, "too_close_to_tell": 28}, "mean_difference": -5.56, "mean_absolute_difference_as_percent_of_the_mean_size": 20.0, "mean_absolute_difference_in_changes_between_members_as_percent_of_their_mean_size": 21.6}, "optB88-vdW against rev-vdW-DF2": {"on_each_member's_sign": {"agree": 2, "disagree": 0, "too_close_to_tell": 7}, "on_each_pair's_order": {"agree": 15, "disagree": 0, "too_close_to_tell": 21}, "mean_difference": -2.78, "mean_absolute_difference_as_percent_of_the_mean_size": 10.0, "mean_absolute_difference_in_changes_between_members_as_percent_of_their_mean_size": 10.8}, "RPBE against rev-vdW-DF2": {"on_each_member's_sign": {"agree": 0, "disagree": 0, "too_close_to_tell": 9}, "on_each_pair's_order": {"agree": 0, "disagree": 0, "too_close_to_tell": 36}, "mean_difference": -27.8, "mean_absolute_difference_as_percent_of_the_mean_size": 100.0, "mean_absolute_difference_in_changes_between_members_as_percent_of_their_mean_size": 100.0}}}]}